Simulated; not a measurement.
{"series": "Fe clusters on monolayer WSe₂", "what_changes": "the number of atoms", "about": "These values are gathered from the members' own records, and the series may have further members that aren't given here. A pair of members is compared in the methods that have both. The methods disagree on it if two put it in opposite orders, each by more than any stated margin, and it's otherwise too close to tell if one is within that margin. Signs are counted likewise. A percentage is null where the mean size is within the margin. Agreement between methods doesn't show that they're right.", "quantities": [{"quantity": "heaped less flat, for the whole cluster (positive if flat is lower), in eV", "methods_and_checks": ["Slab DFT in our DFT code, on the lowest flat and heaped clusters that a search with learned potentials and DFT found. Each semilocal method relaxed those, and any hybrid's or VASP's values are single points. A positive binding is a gain. One that breaks or much stretches a bond of the slab counts as reacted, and is used only where no other was found, or where most clusters react. A cluster is heaped if an atom sits on top of others, or stands over 1.2 Å above one and clearly further from the slab, so an upright one counts. Any other is called flat, and can be tilted, puckered or even three-dimensional. Either may be a saddle. This method missed our own marks against measurements. In r²SCAN+rVV10, dimers' binding on metals had a median error of 47% (0.09 eV; always guessing the measured median gives 34%), too strong in 6 of 14, with the right sign in 10 of 11 changes over 0.1 eV. Lone atoms' binding, nearly all on metals, had a median error of 26% (0.53 eV; always guessing the measured median gives 15%), too strong in 21 of 26, with the right sign in 48 of 62 changes over 0.1 eV. Whether the flat cluster of six is the lower gave the observed wetting in 50 of 59 pairs, and wrongly said 'wets' in 9 and 'does not wet' in 0, while guessing that metals alone are wetted gets 50. No nitride, silica or passivated face was among these. The search can miss a form's lowest cluster, and the slab, its mesh or a sheet's cell can be too small. A search of twice the effort from another seed, on 25 random pairs whose surface mostly stays intact, ended over 0.1 eV lower for 8 of 129 structures and as much higher for 1 (by at most 1.2 eV, or 11% of that one's binding against free atoms). It found 6 forms that the first hadn't, and missed 3. With a denser mesh (and a metal one layer thicker) or a wider sheet, the binding per atom of 12 clusters of four against free atoms moved by at most 0.09 eV (2%). Heaped less flat moved by at most 0.11 eV (10% of its mean size), but for one case whose new search missed the lowest heap, by 2.0 eV."], "members": [{"member": "2 atoms", "note": "Its flat form's atoms differ in height by 1.3 Å, so that form isn't a level layer. A reacted structure lies 2.4 eV lower in r²SCAN+rVV10. Its own record lists doubts.", "r²SCAN+rVV10": -0.06, "PBEsol": 0.06, "rev-vdW-DF2": -0.04, "HSE06+D3(BJ)": -0.11}, {"member": "3 atoms", "note": "Its flat form's atoms differ in height by 1.4 Å, so that form isn't a level layer. Its own record lists doubts.", "r²SCAN+rVV10": -0.07, "PBEsol": -0.12}, {"member": "4 atoms", "note": "Its flat form's atoms differ in height by 1.2 Å, so that form isn't a level layer. Its own record lists doubts.", "r²SCAN+rVV10": -0.39, "PBEsol": -0.72, "rev-vdW-DF2": -0.67, "HSE06+D3(BJ)": -0.3}, {"member": "5 atoms", "note": "Its own record lists doubts.", "r²SCAN+rVV10": -1.0, "rev-vdW-DF2": -0.98}]}, {"quantity": "binding of the last atom, against a lone adatom, in eV"}, {"quantity": "energy per atom over the bulk metal, in eV", "methods_and_checks": ["Slab DFT in our DFT code, on the lowest flat and heaped clusters that a search with learned potentials and DFT found. Each semilocal method relaxed those, and any hybrid's or VASP's values are single points. A positive binding is a gain. One that breaks or much stretches a bond of the slab counts as reacted, and is used only where no other was found, or where most clusters react. A cluster is heaped if an atom sits on top of others, or stands over 1.2 Å above one and clearly further from the slab, so an upright one counts. Any other is called flat, and can be tilted, puckered or even three-dimensional. Either may be a saddle. This method missed our own marks against measurements. In r²SCAN+rVV10, dimers' binding on metals had a median error of 47% (0.09 eV; always guessing the measured median gives 34%), too strong in 6 of 14, with the right sign in 10 of 11 changes over 0.1 eV. Lone atoms' binding, nearly all on metals, had a median error of 26% (0.53 eV; always guessing the measured median gives 15%), too strong in 21 of 26, with the right sign in 48 of 62 changes over 0.1 eV. Whether the flat cluster of six is the lower gave the observed wetting in 50 of 59 pairs, and wrongly said 'wets' in 9 and 'does not wet' in 0, while guessing that metals alone are wetted gets 50. No nitride, silica or passivated face was among these. The search can miss a form's lowest cluster, and the slab, its mesh or a sheet's cell can be too small. A search of twice the effort from another seed, on 25 random pairs whose surface mostly stays intact, ended over 0.1 eV lower for 8 of 129 structures and as much higher for 1 (by at most 1.2 eV, or 11% of that one's binding against free atoms). It found 6 forms that the first hadn't, and missed 3. With a denser mesh (and a metal one layer thicker) or a wider sheet, the binding per atom of 12 clusters of four against free atoms moved by at most 0.09 eV (2%). Heaped less flat moved by at most 0.11 eV (10% of its mean size), but for one case whose new search missed the lowest heap, by 2.0 eV."], "members": [{"member": "2 atoms", "note": "Its flat form's atoms differ in height by 1.3 Å, so that form isn't a level layer. A reacted structure lies 2.4 eV lower in r²SCAN+rVV10. Its own record lists doubts.", "r²SCAN+rVV10": 3.21, "PBEsol": 3.27, "rev-vdW-DF2": 3.06}, {"member": "3 atoms", "note": "Its flat form's atoms differ in height by 1.4 Å, so that form isn't a level layer. Its own record lists doubts.", "r²SCAN+rVV10": 2.83, "PBEsol": 2.79, "rev-vdW-DF2": 2.62}, {"member": "4 atoms", "note": "Its flat form's atoms differ in height by 1.2 Å, so that form isn't a level layer. Its own record lists doubts.", "r²SCAN+rVV10": 2.53, "PBEsol": 2.47, "rev-vdW-DF2": 2.33}, {"member": "5 atoms", "note": "Its own record lists doubts.", "r²SCAN+rVV10": 2.31, "PBEsol": 2.4, "rev-vdW-DF2": 2.24}, {"member": "6 atoms", "note": "Its own record lists doubts.", "r²SCAN+rVV10": 2.15, "PBEsol": 2.15, "rev-vdW-DF2": 2.08}], "agreement": {"margin": 0.04, "all methods": {"on_each_member's_sign": {"agree": 5, "disagree": 0}, "on_each_pair's_order": {"agree": 10, "disagree": 0}}, "PBEsol against r²SCAN+rVV10": {"on_each_member's_sign": {"agree": 5, "disagree": 0}, "on_each_pair's_order": {"agree": 10, "disagree": 0}, "mean_difference": 0.01, "mean_absolute_difference_as_percent_of_the_mean_size": 1.9, "mean_absolute_difference_in_changes_between_members_as_percent_of_their_mean_size": 15.2}, "rev-vdW-DF2 against r²SCAN+rVV10": {"on_each_member's_sign": {"agree": 5, "disagree": 0}, "on_each_pair's_order": {"agree": 10, "disagree": 0}, "mean_difference": -0.14, "mean_absolute_difference_as_percent_of_the_mean_size": 5.4, "mean_absolute_difference_in_changes_between_members_as_percent_of_their_mean_size": 15.5}}}]}